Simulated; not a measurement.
{"material": "P6₃/mmc Hf₃Al₃C₅(0001) on P2₁/m TiS₃(001)", "family": "metals on semiconductors and insulators", "design": {"substrate": "TiS3", "film": "Hf3Al3C5", "fit": 1}, "method": "One abrupt interface between two stoichiometric slabs in vacuum, at 0 K, with the film strained to the substrate. Indices are on the axes of each space group's standard setting. Each crystal was relaxed beforehand in r²SCAN+rVV10 in VASP. The learned potential PET-MAD ranked its faces and endings, and with D3 chose the arrangement, and but for magnetic metals and some other magnets set the film's thinning and inner displacements and each slab's far face, which DFT holds as they are. r²SCAN+rVV10 in our DFT code (PAW, 480 eV, dipole correction) relaxed up to 6 Å on each side of the interface, and the same atoms of each slab alone, for up to three pairs of endings. The values are those of the pair with the highest work of separation less the cost of its two cuts, which is the potential's less what the bare slabs gain in DFT. Band edges are those of the unstrained bulk crystals in HSE06, plus any spin–orbit shift from r²SCAN in VASP, lined up by the atoms' potentials in each slab's middle, and followed to the interface along any field there.", "check_against_measurements": {"summary": "The barriers were compared with published measurements on 249 pairs, whatever face was measured and with a pair's two barriers related by its measured gap, and were 0.45 eV off for electrons and 0.53 for holes (root mean square), with the largest misses on wide gaps. Their differences between two substrates under one metal beat predicting none, though for electrons only narrowly without the gaps of over 5 eV, but those between two metals on one substrate didn't: they were 0.44 eV off against 0.38, though 70% of those measured at 0.2 eV or more had the right sign. The works were compared with those of 62 pairs, mostly from liquid drops on ceramics or glass and then raised by 28% (the median by which the solid metals' calculated surface energies exceed their liquids' measured surface tensions), and were 0.76 J/m² too high on average, most of all on nitrides, SiC and diamond, and their differences were worse than predicting none (1.04 against 0.54 J/m²). The dipole is unchecked. Where two metals' barriers were calculated to differ by 0.65 eV or more, the measured difference was typically a third of that, so a ranking of metals is the calculation's, and may not hold in real contacts. The 25 electron barriers that were calculated at 0.6 eV or less, with 1.5 eV or more for holes, were 0.5 eV too low on average. About a fifth of the library was added after this comparison: most of its magnets, ordered alloys and semimetals, every crystal of over 24 atoms, and those with Pr, Nd or a noble gas. Eleven electron barriers with those metals, seven of them Cr's, were then 0.77 eV off, or 0.43 without Cr on BN, which was 2.2 eV too low. Three more were stopped unfinished.", "properties": {"electron barrier": {"bar": "missed, with an error in a change of substrate of 0.63 eV, against a bar of 0.40 and 1.31 for predicting no change", "least_change_taken_as_resolved": "0.65 eV"}, "hole barrier": {"bar": "missed, with an error in a change of substrate of 0.80 eV, against a bar of 0.40 and 1.71 for predicting no change", "least_change_taken_as_resolved": "0.8 eV"}}, "failed": {"a barrier's change between two metals on one substrate": "an error of 0.44 eV, against a bar of 0.40 and 0.38 for predicting no change", "work of separation": "an error in a change of 1.04 J/m², against a bar of 0.45 and 0.54 for predicting no change"}}, "known_limit": "Against measurements of liquid metals on crystals with a gap, this method's works of separation did worse than predicting no change. They are those of ideal, clean faces, and can be many times the measured ones, above all on diamond, SiC and nitrides.", "warnings": ["Nothing tests how far the two crystals would react in time, or whether this interface could be grown. Other faces, endings or oxygen contents can give very different values."], "caution": "Some of these results are doubtful; see the notes after them.", "substrate": {"formula": "TiS3", "space_group": "P2_1/m", "lattice_lengths_A": [4.988, 3.403, 8.81], "face": "(001)", "cells_in_the_ending": 1, "outer_planes_before_relaxing": "S₂, Ti at 1.5 Å, S at 2.4 Å", "on_the_relaxed_bare_face": "each element's outermost atom lies at a depth of 0.0 Å for S and 1.5 Å for Ti", "hse06_gap_eV": 1.09, "r2scan_rvv10_gap_without_spin_orbit_coupling_eV": 0.49, "spin_orbit_coupling_included": false, "bare_ionisation_energy_eV": 5.85, "bare_electron_affinity_eV": 4.76}, "film": {"formula": "Hf3Al3C5", "space_group": "P6_3/mmc", "lattice_lengths_A": [3.312, 3.312, 27.327], "face": "(0001)", "cells_in_the_ending": 1, "outer_planes_before_relaxing": "Al, C at 0.7 Å, Hf at 2.2 Å", "on_the_relaxed_bare_face": "each element's outermost atom lies at a depth of 0.0 Å for Al, 0.7 Å for C and 2.3 Å for Hf", "note": "The lattice lengths are the unstrained crystal's, and the bare levels the strained film's.", "bare_work_function_eV": 3.51}, "fit": "11 cells of Hf₃Al₃C₅(0001) on 6 of TiS₃(001), with [5-4-10] along [1-20], in 101.8 Å² and 265 atoms; the film is strained by +1.3% and −3.8% in the plane and +0.9% along its normal", "values": {"electron_barrier_eV": 0.12, "hole_barrier_eV": 0.96, "work_of_separation_J_per_m2": 2.15, "shortest_distance_across_A": 2.3, "interface_dipole_eV": -1.37}, "standard_errors": {"electron_barrier_eV": 0.2, "hole_barrier_eV": 0.2, "interface_dipole_eV": 0.2}, "definitions": {"electron_barrier_eV": "The substrate's conduction edge less the Fermi level.", "hole_barrier_eV": "The Fermi level less the substrate's valence edge.", "work_of_separation_J_per_m2": "The energy to part the interface into two relaxed slabs, with the film still strained.", "shortest_distance_across_A": "The shortest distance between an atom of the substrate and one of the film.", "interface_dipole_eV": "How far joining raises the film's levels against the substrate's, from where a common vacuum level puts them.", "standard_errors": "Rough allowances for tied endings, a field in a slab, charge in r²SCAN's bands or a semimetal's gap on the k-mesh. They aren't statistical, and leave out the method's own error."}, "search": ["the learned potential PET-MAD, with D3's dispersion, relaxed 32 placings of 2 pairs of endings, and has a work of separation of 2.27 J/m² for this one", "TiS₃ ends, before relaxing and in one cell of its face, in S₂, Ti at 1.5 Å, S at 2.4 Å", "Hf₃Al₃C₅ ends, before relaxing and in one cell of its face, in Al, C at 0.7 Å, Hf at 2.2 Å"], "other_endings": [], "bonding": "shortest distance across 2.30 Å (Al–S, the film's atom first); contacts within 1.17 times their covalent radii and 0.7 Å of both atoms' shortest: Al–S 12.8 per nm² at 2.30–2.61 Å", "structure": {"cell_A": [[6.806, 4.988, 0.0], [-6.806, 9.976, 0.0], [0.0, 0.0, 51.2]], "symbols": "S S Ti S S Ti S S S S Ti S S Ti S S S S Ti S S Ti S S S S Ti S S Ti S S S S Ti S S Ti S S S S Ti S S Ti S S S S Ti S S Ti S S S S Ti S S Ti S S S S Ti S S Ti S S S S Ti S S Ti S S S S Ti S S Ti S S S S Ti S S Ti S S S S Ti S S Ti S S S S Ti S S Ti S S S S Ti S S Ti S S S S Ti S S Ti S S S S Ti S S Ti S S S S Ti S S Ti S S Al C Al C Hf C Hf C Hf C Al Al C Al C Hf C Hf C Hf C Al Al C Al C Hf C Hf C Hf C Al Al C Al C Hf C Hf C Hf C Al Al C Al C Hf C Hf C Hf C Al Al C Al C Hf C Hf C Hf C Al Al C Al C Hf C Hf C Hf C Al Al C Al C Hf C Hf C Hf C Al Al C Al C Hf C Hf C Hf C Al Al C Al C Hf C Hf C Hf C Al Al C Al C Hf C Hf C Hf C Al", "substrate_atoms": 144, "positions_from_the_learned_potential_A": [[-2.55, 9.86, 6.88], [-2.56, 6.91, 6.88], [-0.85, 5.89, 8.38], [-0.85, 8.39, 9.28], [-2.55, 5.89, 10.14], [-2.55, 8.38, 11.04], [-0.85, 7.36, 12.53], [-0.85, 9.39, 12.55], [-2.55, 6.02, 15.59], [-2.55, 8.05, 15.61], [-0.85, 7.02, 17.1], [-0.85, 9.52, 18.0], [-2.55, 7.02, 18.88], [-2.55, 9.52, 19.77], [-0.85, 8.49, 21.26], [-0.85, 5.53, 21.29], [-2.55, 7.16, 24.32], [-2.55, 9.18, 24.35], [-0.85, 8.16, 25.84], [-0.92, 5.68, 26.71], [-2.55, 8.15, 27.55], [-2.6, 5.72, 28.54], [-0.82, 9.5, 29.95], [-0.98, 6.97, 29.9], [4.26, 4.88, 6.88], [-2.56, 11.9, 6.88], [-0.85, 10.88, 8.38], [-0.85, 13.37, 9.28], [-2.55, 10.88, 10.14], [4.25, 3.39, 11.04], [-0.85, 12.34, 12.53], [5.96, 4.4, 12.55], [-2.55, 11.01, 15.59], [-2.55, 13.04, 15.61], [-0.85, 12.01, 17.1], [5.96, 4.53, 18.0], [-2.55, 12.01, 18.88], [4.25, 4.53, 19.77], [-0.85, 13.48, 21.26], [-0.85, 10.52, 21.29], [-2.55, 12.14, 24.32], [4.25, 4.2, 24.35], [-0.85, 13.15, 25.84], [-0.84, 10.65, 26.75], [4.27, 3.18, 27.64], [-2.55, 10.56, 28.48], [6.04, 4.59, 30.14], [-0.72, 11.71, 30.0], [0.86, 4.88, 6.88], [0.84, 1.92, 6.88], [-4.25, 10.88, 8.38], [2.55, 3.4, 9.28], [0.85, 0.9, 10.14], [0.85, 3.39, 11.04], [2.55, 2.37, 12.53], [2.55, 4.4, 12.55], [0.85, 1.03, 15.59], [0.85, 3.06, 15.61], [2.55, 2.03, 17.1], [2.55, 4.53, 18.0], [0.85, 2.03, 18.88], [0.85, 4.53, 19.77], [2.55, 3.51, 21.26], [-4.25, 10.52, 21.29], [0.85, 2.17, 24.32], [0.85, 4.2, 24.35], [2.55, 3.17, 25.84], [-4.24, 10.63, 26.74], [0.86, 3.18, 27.66], [-5.81, 10.53, 28.53], [2.56, 3.76, 30.34], [-4.08, 11.63, 30.08], [0.86, 9.86, 6.88], [0.84, 6.91, 6.88], [2.55, 5.89, 8.38], [2.55, 8.39, 9.28], [0.85, 5.89, 10.14], [0.85, 8.38, 11.04], [2.55, 7.36, 12.53], [2.55, 9.39, 12.55], [0.85, 6.02, 15.59], [0.85, 8.05, 15.61], [2.55, 7.02, 17.1], [2.55, 9.52, 18.0], [0.85, 7.02, 18.88], [0.85, 9.52, 19.77], [2.55, 8.49, 21.26], [2.55, 5.53, 21.29], [0.85, 7.16, 24.32], [0.85, 9.18, 24.35], [2.55, 8.16, 25.84], [2.58, 5.66, 26.85], [0.86, 8.14, 27.59], [0.68, 5.7, 28.44], [2.51, 9.47, 29.98], [2.36, 6.47, 30.07], [-5.95, 9.86, 6.88], [0.84, 11.9, 6.88], [2.55, 10.88, 8.38], [-4.25, 8.39, 9.28], [0.85, 10.88, 10.14], [0.85, 13.37, 11.04], [-4.25, 7.36, 12.53], [-4.25, 9.39, 12.55], [0.85, 11.01, 15.59], [0.85, 13.04, 15.61], [-4.25, 7.02, 17.1], [-4.25, 9.52, 18.0], [0.85, 12.01, 18.88], [-5.96, 9.52, 19.77], [-4.25, 8.49, 21.26], [2.55, 10.52, 21.29], [0.85, 12.14, 24.32], [-5.96, 9.18, 24.35], [-4.25, 8.16, 25.84], [2.56, 10.66, 26.73], [0.84, 13.14, 27.58], [0.9, 10.65, 28.49], [-4.22, 9.15, 29.89], [-4.26, 6.92, 29.91], [-2.55, 4.88, 6.88], [4.25, 6.91, 6.88], [5.96, 5.89, 8.38], [-0.85, 3.4, 9.28], [4.25, 5.89, 10.14], [4.25, 8.38, 11.04], [-0.85, 2.37, 12.53], [-0.85, 4.4, 12.55], [4.25, 6.02, 15.59], [4.25, 8.05, 15.61], [-0.85, 2.03, 17.1], [-0.85, 4.53, 18.0], [4.25, 7.02, 18.88], [-2.55, 4.53, 19.77], [-0.85, 3.51, 21.26], [5.96, 5.53, 21.29], [4.25, 7.16, 24.32], [-2.55, 4.2, 24.35], [-0.85, 3.17, 25.84], [6.02, 5.69, 26.8], [4.23, 8.17, 27.61], [4.4, 5.84, 28.5], [-0.96, 4.53, 29.98], [-1.06, 2.36, 30.15], [2.95, 7.98, 44.32], [3.6, 6.2, 44.08], [3.58, 6.19, 42.12], [2.96, 8.0, 41.21], [1.73, 6.65, 39.81], [3.57, 6.18, 38.51], [2.95, 8.0, 37.16], [1.7, 6.64, 35.81], [3.56, 6.15, 34.55], [3.0, 7.99, 33.05], [1.77, 6.62, 32.28], [2.33, 4.81, 44.32], [2.98, 3.03, 44.08], [2.96, 3.02, 42.12], [2.34, 4.82, 41.21], [1.11, 3.48, 39.81], [2.95, 3.01, 38.51], [2.32, 4.82, 37.18], [1.08, 3.45, 35.81], [2.91, 2.99, 34.55], [2.32, 4.83, 33.18], [1.13, 3.46, 32.29], [-0.76, 3.9, 44.32], [-0.12, 2.12, 44.08], [-0.13, 2.11, 42.12], [-0.76, 3.92, 41.21], [4.82, 7.56, 39.81], [-0.14, 2.1, 38.51], [-0.77, 3.91, 37.17], [4.8, 7.54, 35.81], [-0.17, 2.06, 34.55], [-0.73, 3.9, 33.07], [4.84, 7.49, 32.29], [-2.0, 12.52, 44.32], [-1.35, 10.74, 44.08], [-1.37, 10.72, 42.12], [-1.99, 12.53, 41.21], [-3.22, 11.18, 39.81], [-1.38, 10.72, 38.51], [-2.01, 12.52, 37.16], [-3.26, 11.14, 35.78], [-1.42, 10.68, 34.53], [-2.06, 12.52, 33.02], [-3.33, 11.15, 32.27], [1.71, 1.63, 44.32], [-4.45, 9.83, 44.08], [-4.46, 9.82, 42.12], [1.72, 1.65, 41.21], [-6.32, 10.28, 39.81], [-4.47, 9.81, 38.51], [1.71, 1.63, 37.17], [-6.34, 10.23, 35.79], [-4.53, 9.77, 34.51], [1.63, 1.62, 33.04], [-6.46, 10.22, 32.22], [5.42, 5.71, 44.32], [-0.74, 13.91, 44.08], [-0.75, 13.9, 42.12], [5.43, 5.73, 41.21], [4.2, 4.38, 39.81], [-0.76, 13.89, 38.51], [5.42, 5.72, 37.17], [4.18, 4.34, 35.81], [-0.81, 13.86, 34.53], [5.37, 5.7, 33.11], [4.12, 4.34, 32.24], [0.47, 10.25, 44.32], [1.12, 8.47, 44.08], [1.11, 8.46, 42.12], [0.48, 10.27, 41.21], [-0.75, 8.92, 39.81], [1.09, 8.45, 38.51], [0.47, 10.26, 37.16], [-0.77, 8.89, 35.77], [1.09, 8.42, 34.52], [0.49, 10.26, 33.01], [-0.77, 8.9, 32.24], [-2.62, 9.34, 44.32], [-1.97, 7.56, 44.08], [-1.99, 7.55, 42.12], [-2.61, 9.36, 41.21], [-3.84, 8.01, 39.81], [-2.0, 7.54, 38.51], [-2.63, 9.35, 37.16], [-3.86, 7.98, 35.76], [-2.03, 7.5, 34.49], [-2.64, 9.35, 32.96], [-3.92, 7.97, 32.17], [-5.71, 8.43, 44.32], [1.74, 11.64, 44.08], [1.72, 11.63, 42.12], [-5.71, 8.45, 41.21], [-0.13, 12.09, 39.81], [1.71, 11.62, 38.51], [-5.72, 8.44, 37.16], [-0.15, 12.05, 35.77], [1.69, 11.59, 34.51], [1.05, 13.42, 32.98], [-0.21, 12.05, 32.26], [-0.14, 7.07, 44.32], [0.5, 5.3, 44.08], [0.49, 5.28, 42.12], [-0.14, 7.09, 41.21], [-1.37, 5.74, 39.81], [0.48, 5.28, 38.51], [-0.15, 7.09, 37.16], [-1.39, 5.73, 35.79], [0.47, 5.25, 34.53], [-0.1, 7.1, 32.99], [-1.32, 5.72, 32.17], [-3.24, 6.17, 44.32], [-2.59, 4.39, 44.08], [-2.61, 4.38, 42.12], [-3.23, 6.18, 41.21], [2.34, 9.82, 39.81], [-2.62, 4.37, 38.51], [-3.24, 6.18, 37.16], [2.33, 9.81, 35.77], [-2.61, 4.35, 34.51], [-3.19, 6.17, 32.98], [2.36, 9.78, 32.25]], "relaxed_positions_A": [[-2.55, 9.86, 6.88], [-2.56, 6.91, 6.88], [-0.85, 5.89, 8.38], [-0.85, 8.39, 9.28], [-2.55, 5.89, 10.14], [-2.55, 8.38, 11.04], [-0.85, 7.36, 12.53], [-0.85, 9.39, 12.55], [-2.55, 6.02, 15.59], [-2.55, 8.05, 15.61], [-0.85, 7.02, 17.1], [-0.85, 9.52, 18.0], [-2.55, 7.02, 18.88], [-2.55, 9.52, 19.77], [-0.85, 8.49, 21.26], [-0.85, 5.53, 21.29], [-2.55, 7.16, 24.32], [-2.55, 9.18, 24.35], [-0.85, 8.16, 25.84], [-0.9, 5.67, 26.71], [-2.55, 8.15, 27.56], [-2.6, 5.7, 28.53], [-0.82, 9.53, 29.97], [-1.0, 6.93, 29.91], [4.26, 4.88, 6.88], [-2.56, 11.9, 6.88], [-0.85, 10.88, 8.38], [-0.85, 13.37, 9.28], [-2.55, 10.88, 10.14], [4.25, 3.39, 11.04], [-0.85, 12.34, 12.53], [5.96, 4.4, 12.55], [-2.55, 11.01, 15.59], [-2.55, 13.04, 15.61], [-0.85, 12.01, 17.1], [5.96, 4.53, 18.0], [-2.55, 12.01, 18.88], [4.25, 4.53, 19.77], [-0.85, 13.48, 21.26], [-0.85, 10.52, 21.29], [-2.55, 12.14, 24.32], [4.25, 4.2, 24.35], [-0.85, 13.15, 25.84], [-0.84, 10.65, 26.74], [4.27, 3.18, 27.65], [-2.58, 10.57, 28.46], [6.04, 4.57, 30.18], [-0.75, 11.68, 30.02], [0.86, 4.88, 6.88], [0.84, 1.92, 6.88], [-4.25, 10.88, 8.38], [2.55, 3.4, 9.28], [0.85, 0.9, 10.14], [0.85, 3.39, 11.04], [2.55, 2.37, 12.53], [2.55, 4.4, 12.55], [0.85, 1.03, 15.59], [0.85, 3.06, 15.61], [2.55, 2.03, 17.1], [2.55, 4.53, 18.0], [0.85, 2.03, 18.88], [0.85, 4.53, 19.77], [2.55, 3.51, 21.26], [-4.25, 10.52, 21.29], [0.85, 2.17, 24.32], [0.85, 4.2, 24.35], [2.55, 3.17, 25.84], [-4.27, 10.64, 26.75], [0.87, 3.18, 27.67], [-5.89, 10.58, 28.58], [2.57, 3.71, 30.36], [-4.08, 11.62, 30.11], [0.86, 9.86, 6.88], [0.84, 6.91, 6.88], [2.55, 5.89, 8.38], [2.55, 8.39, 9.28], [0.85, 5.89, 10.14], [0.85, 8.38, 11.04], [2.55, 7.36, 12.53], [2.55, 9.39, 12.55], [0.85, 6.02, 15.59], [0.85, 8.05, 15.61], [2.55, 7.02, 17.1], [2.55, 9.52, 18.0], [0.85, 7.02, 18.88], [0.85, 9.52, 19.77], [2.55, 8.49, 21.26], [2.55, 5.53, 21.29], [0.85, 7.16, 24.32], [0.85, 9.18, 24.35], [2.55, 8.16, 25.84], [2.57, 5.65, 26.85], [0.85, 8.14, 27.6], [0.68, 5.68, 28.48], [2.52, 9.51, 29.99], [2.38, 6.49, 30.06], [-5.95, 9.86, 6.88], [0.84, 11.9, 6.88], [2.55, 10.88, 8.38], [-4.25, 8.39, 9.28], [0.85, 10.88, 10.14], [0.85, 13.37, 11.04], [-4.25, 7.36, 12.53], [-4.25, 9.39, 12.55], [0.85, 11.01, 15.59], [0.85, 13.04, 15.61], [-4.25, 7.02, 17.1], [-4.25, 9.52, 18.0], [0.85, 12.01, 18.88], [-5.96, 9.52, 19.77], [-4.25, 8.49, 21.26], [2.55, 10.52, 21.29], [0.85, 12.14, 24.32], [-5.96, 9.18, 24.35], [-4.25, 8.16, 25.84], [2.55, 10.66, 26.72], [0.83, 13.14, 27.59], [0.89, 10.65, 28.49], [-4.21, 9.15, 29.88], [-4.27, 6.92, 29.92], [-2.55, 4.88, 6.88], [4.25, 6.91, 6.88], [5.96, 5.89, 8.38], [-0.85, 3.4, 9.28], [4.25, 5.89, 10.14], [4.25, 8.38, 11.04], [-0.85, 2.37, 12.53], [-0.85, 4.4, 12.55], [4.25, 6.02, 15.59], [4.25, 8.05, 15.61], [-0.85, 2.03, 17.1], [-0.85, 4.53, 18.0], [4.25, 7.02, 18.88], [-2.55, 4.53, 19.77], [-0.85, 3.51, 21.26], [5.96, 5.53, 21.29], [4.25, 7.16, 24.32], [-2.55, 4.2, 24.35], [-0.85, 3.17, 25.84], [6.0, 5.69, 26.8], [4.23, 8.16, 27.61], [4.41, 5.79, 28.55], [-0.95, 4.47, 29.98], [-0.98, 2.32, 30.13], [2.95, 7.97, 44.34], [3.59, 6.2, 44.1], [3.58, 6.18, 42.14], [2.95, 7.99, 41.22], [1.72, 6.64, 39.83], [3.57, 6.18, 38.52], [2.95, 7.99, 37.18], [1.71, 6.64, 35.82], [3.56, 6.16, 34.57], [3.02, 8.0, 33.05], [1.79, 6.62, 32.27], [2.33, 4.8, 44.34], [2.97, 3.02, 44.1], [2.96, 3.01, 42.14], [2.33, 4.82, 41.22], [1.1, 3.47, 39.83], [2.95, 3.0, 38.52], [2.33, 4.81, 37.19], [1.09, 3.45, 35.83], [2.92, 2.99, 34.57], [2.34, 4.84, 33.17], [1.14, 3.46, 32.31], [-0.77, 3.89, 44.34], [-0.12, 2.12, 44.1], [-0.13, 2.1, 42.14], [-0.76, 3.91, 41.22], [4.82, 7.55, 39.83], [-0.15, 2.09, 38.52], [-0.76, 3.91, 37.19], [4.81, 7.54, 35.82], [-0.16, 2.07, 34.56], [-0.71, 3.91, 33.07], [4.87, 7.5, 32.3], [-2.0, 12.51, 44.34], [-1.36, 10.73, 44.1], [-1.37, 10.72, 42.14], [-2.0, 12.53, 41.22], [-3.23, 11.18, 39.83], [-1.38, 10.71, 38.52], [-2.0, 12.52, 37.18], [-3.25, 11.15, 35.8], [-1.41, 10.68, 34.55], [-2.04, 12.52, 33.03], [-3.31, 11.15, 32.3], [1.71, 1.63, 44.34], [-4.45, 9.82, 44.1], [-4.47, 9.81, 42.14], [1.72, 1.64, 41.22], [-6.32, 10.27, 39.83], [-4.48, 9.8, 38.52], [1.71, 1.63, 37.19], [-6.34, 10.24, 35.81], [-4.51, 9.78, 34.53], [1.65, 1.62, 33.05], [-6.44, 10.22, 32.24], [5.42, 5.71, 44.34], [-0.74, 13.9, 44.1], [-0.75, 13.89, 42.14], [5.43, 5.72, 41.22], [4.2, 4.38, 39.83], [-0.76, 13.88, 38.52], [5.42, 5.72, 37.19], [4.18, 4.35, 35.83], [-0.8, 13.87, 34.55], [5.38, 5.7, 33.11], [4.13, 4.33, 32.25], [0.47, 10.24, 44.34], [1.12, 8.46, 44.1], [1.1, 8.45, 42.14], [0.48, 10.26, 41.22], [-0.75, 8.91, 39.83], [1.09, 8.44, 38.52], [0.47, 10.26, 37.18], [-0.76, 8.89, 35.79], [1.1, 8.43, 34.54], [0.51, 10.27, 33.03], [-0.75, 8.92, 32.27], [-2.62, 9.33, 44.34], [-1.98, 7.56, 44.1], [-1.99, 7.54, 42.14], [-2.61, 9.35, 41.22], [-3.85, 8.0, 39.83], [-2.0, 7.54, 38.52], [-2.62, 9.34, 37.18], [-3.85, 7.99, 35.78], [-2.01, 7.51, 34.52], [-2.62, 9.35, 32.99], [-3.89, 7.99, 32.19], [-5.72, 8.43, 44.34], [1.74, 11.64, 44.1], [1.72, 11.62, 42.14], [-5.71, 8.44, 41.22], [-0.13, 12.08, 39.83], [1.71, 11.62, 38.52], [-5.72, 8.44, 37.18], [-0.15, 12.06, 35.79], [1.7, 11.6, 34.53], [1.07, 13.43, 33.0], [-0.19, 12.05, 32.28], [-0.15, 7.07, 44.34], [0.5, 5.29, 44.1], [0.48, 5.28, 42.14], [-0.14, 7.08, 41.22], [-1.37, 5.74, 39.83], [0.47, 5.27, 38.52], [-0.14, 7.09, 37.18], [-1.38, 5.73, 35.8], [0.48, 5.26, 34.55], [-0.08, 7.1, 33.0], [-1.31, 5.73, 32.17], [-3.24, 6.16, 44.34], [-2.59, 4.38, 44.1], [-2.61, 4.37, 42.14], [-3.23, 6.18, 41.22], [2.34, 9.82, 39.83], [-2.62, 4.36, 38.52], [-3.24, 6.18, 37.18], [2.34, 9.81, 35.79], [-2.6, 4.35, 34.53], [-3.17, 6.19, 32.99], [2.38, 9.8, 32.27]], "largest_force_eV_per_A": 0.024}, "notes_on_the_results": {"warnings": ["The Fermi level has reached r²SCAN's own conduction band, whose carriers hold it back, so the barriers are less sure. The edges are read just behind the relaxed atoms.", "Hf₃Al₃C₅ has few states at its Fermi level, which its faces, strain or doping can therefore move, and it's calculated without spin–orbit coupling.", "The crystals have begun to react or mix, and the values include that. These atoms have lost at least half of their shortest bonds to their own crystal, and are bonded to the other: 2 S of TiS₃ (from S to Al)."]}, "run_times": ["structure search with the learned potential PET-MAD and D3 (265 atoms): 419 s on 16 vCPUs (Intel Xeon).", "r²SCAN+rVV10 potentials and edges of a bulk crystal in our DFT code (8 atoms): 4 s on 16 vCPUs (AMD EPYC).", "HSE06 band edges of a bulk crystal in our DFT code (8 atoms): 6 s on 16 vCPUs (AMD EPYC).", "r²SCAN+rVV10 relaxation of a slab in our DFT code, 3 runs (121 to 265 atoms): 205 to 826 s each on 16 vCPUs (AMD EPYC, Intel Xeon).", "r²SCAN+rVV10 single point of a slab in our DFT code, 2 runs (144 to 265 atoms): 166 to 1,007 s each on 60 vCPUs (Intel Xeon).", "r²SCAN+rVV10 single point of a slab in our DFT code (121 atoms): 275 s on 16 vCPUs (Intel Xeon)."]}